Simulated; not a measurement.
{"property": "local vibrational modes of a defect", "host": "crystalline InGaZnO₄, with Ga and Zn ordered in rows", "formula": "InGaZnO4", "defect": "N on a site of O paired with N on a site of O", "symbol": "N_O–N_O", "charge": "+3", "space_group_of_the_host": "P2/m", "series": ["Local modes of N on a site of O paired with another defect, in crystalline InGaZnO₄, with Ga and Zn ordered in rows", "Local modes of N_O–N_O in crystalline InGaZnO₄, with Ga and Zn ordered in rows, by charge", "Local modes of N_O–N_O(+3) across hosts"], "method": "Every value is calculated by DFT, and not measured, in the plane-wave PAW program VASP 6.6.1, and is in the meta-GGA r²SCAN unless it's under another method's name. The cell has 84 sites, on the lattice of r²SCAN in our DFT code, with one mean-value k-point, a cutoff of 500 eV and the PAW files Ga_d_GW, In_d, N_GW_new, O_GW_new and Zn_GW. Its charge has a uniform background, and its forces no correction for that. Each run began with a rough one in PBEsol, from neutral atoms, whose mismatch in charge can set off a BRMIX warning there. The form and spin that it starts from were the lowest at this charge in HSE06, in a search of many sites, shapes and spins in our DFT code, on an earlier build, in which this charge is stable for some Fermi levels. That leaves out states whose carrier spreads into the host's bands. Such a search misses a lower form in about 4% of cases. r²SCAN relaxed that start, and moved each light atom (N#2 and N#1) by ±0.02 Å along three axes. The other force constants began as the perfect supercell's in r²SCAN, with guessed springs for new bonds. Those that a local mode needs were then calculated, by further moves along it, until at least 95% of it lay along calculated moves. That analysis is by our own code. To compare methods, the screened hybrid HSE06 and the GGAs PBEsol and RPBE were each set to relax the defect in that cell, and to move it there along the highest of those modes, up to three (only the highest of a degenerate set), allowing for a small change in their shape. All keep that one lattice. Each method's own would change its values. There is no dispersion term, spin–orbit coupling, temperature or zero-point expansion of the lattice.", "lab_check": "For modes of heavier atoms, r²SCAN passed a check against 45 measured lines in semiconductors, with none in an oxide. It found no mode for one. Its harmonic values of the rest were 2.0% off on average and 9% at worst, and its changes between defects in one host were 8% off, with the right sign in 269 of the 270 that were over 3%. HSE06 was about 2% off, and PBEsol and RPBE 3 to 4% too low. Over both H and heavier atoms, 45 isotope shifts were 4.6% off. Most of the measured lines were read in abstracts, reviews and tables, and no mode in a gap of the host's bands was among them.", "known_error": "In 95 defects in oxides, nitrides and other crystals with wide gaps, a cell of about twice this size changed local modes by 0.5% on average and 2.6% at most, but for one that relaxed otherwise. A 2×2×2 k-mesh changed those of about 120 defects by 0.2% on average and 3% at most. Harder PAW files at 950 eV changed 115 defects' modes by 0.5% on average and 7% at most. Moving every atom changed three defects' by at most 0.2%. A mode near a band's edge can count as local in one cell and not in another, and one can be missed if it's weakly localised, above all in a gap, or if it lies mostly on a displaced neighbour. Under 1,000 cm⁻¹ HSE06's values, which come from its forces, are now and then rough. ", "definitions": "A local mode here lies outside the perfect crystal's phonon bands (over 1% above their top, or in a gap and 2.5% clear of them), and has at least 30% of its kinetic energy on the light atoms and their neighbours. The defect's other atoms may have modes of their own, which are given apart, and only where they were calculated and lie over 2% above the bands. The point group is that of the atoms within about 3 Å of the defect, to 0.05 Å. Modes that it makes degenerate are given as one, at their mean, since the cell's shape and its k-points can split them, and can lower the point group too. Wavenumbers are harmonic unless they're called anharmonic, and are for each element's commonest isotope. Whether a mode shows in infrared absorption or Raman scattering isn't calculated. A light atom's force constants and own wavenumbers are with every other atom held, along its three principal axes, and aren't lines of a spectrum. Its quartiles are those of the wavenumbers among which its kinetic energy along that axis is shared once all atoms move. Inside the host's bands these are rough, since they rest mostly on the perfect crystal's force constants, and are no sharp lines. A small v is a vacancy.", "notes": ["The partly guessed force constants suggest a further mode above the host's bands, on the defect's other atoms. It wasn't calculated, and may be false."], "structure_in_r²SCAN": {"shape": "One N lies 0.81 Å from a 4-fold site of O, with 1 N at 1.17 Å, 3 In at 2.34 to 2.91 Å, 1 Ga at 2.48 Å and 5 O at 2.73 to 3.00 Å. One N lies between the sites, with 1 N at 1.17 Å, 1 Ga at 1.99 Å and 1 Zn at 2.39 Å. A 4-fold site of O is empty, 2.26 Å from the N and 1.11 Å from the N. Those two atoms are 1.17 Å apart. Of the host's other atoms, these have drawn together: In–O from 3.38 to 2.40 Å.", "point_group": "C1", "atoms_Å": {"N#1": "0.000 0.000 0.000", "N#2": "-0.382 -0.310 1.067", "Ga#3": "0.969 0.604 2.204", "In#4": "-1.196 -0.636 -1.905"}, "largest_force_left_eV/Å": 0.005}, "electrons_in_r²SCAN": {"net_spin_μB": 1, "moments_in_the_atoms'_spheres_μB": {"N#1": 0.34, "N#2": 0.2, "Ga#3": 0.06}, "least_gap_within_one_spin_at_the_k_point_eV": 1.37, "energies_of_other_net_spins_above_it_unrelaxed_eV": {"3 μB": 2.54}}, "top_of_the_host's_phonon_bands_in_r²SCAN": "697 cm⁻¹, from the force constants of a perfect cell of 168 sites. Those lack the long-range field of the longest longitudinal optical waves, which may lie higher, or in a gap. Without that field a gap among the optical bands can also close, and a mode in it then isn't listed.", "local_modes": [{"r²SCAN_wavenumber_cm⁻¹": 1884, "degeneracy": 1, "lies": "170% above the host's phonon bands", "motion": "It mainly stretches N#2–N#1.", "shares_of_its_kinetic_energy": {"N#1": 0.51, "N#2": 0.49}, "moves_for_a_longest_of_1": {"N#1": "0.29 0.25 -0.92", "N#2": "-0.29 -0.25 0.90"}, "changes_of_bonds_with_those_moves": {"N#1–N#2": 1.97, "N#2–Ga#3": -0.2, "N#1–In#4": -0.54}, "isotopes_in_r²SCAN": [{"change": "¹⁵N in place of ¹⁴N at N#2 and N#1", "wavenumber_cm⁻¹": 1820, "shift_cm⁻¹": -63.7}], "by_method_cm⁻¹": {"r²SCAN": 1884, "HSE06": 2000, "PBEsol": 1839, "RPBE": 1807}, "methods'_range_as_%_of_their_mean": 10.3}], "light_atoms_in_r²SCAN": [{"atom": "N#2", "neighbours_Å": {"N#1": 1.175, "Ga#3": 1.988}, "angle_between_them_°": 100, "principal_axes": [{"axis": "-0.29 -0.24 0.93", "force_constant_eV/Å²": 90.3, "own_wavenumber_cm⁻¹": 1324, "quartiles_cm⁻¹": [140, 540, 1880]}, {"axis": "-0.76 -0.54 -0.37", "force_constant_eV/Å²": 12.7, "own_wavenumber_cm⁻¹": 497, "quartiles_cm⁻¹": [490, 530, 550]}, {"axis": "-0.59 0.81 0.03", "force_constant_eV/Å²": 2.83, "own_wavenumber_cm⁻¹": 234, "quartiles_cm⁻¹": [170, 180, 280]}]}, {"atom": "N#1", "neighbours_Å": {"N#2": 1.175, "In#4": 2.338}, "angle_between_them_°": 120, "principal_axes": [{"axis": "-0.28 -0.24 0.93", "force_constant_eV/Å²": 94.6, "own_wavenumber_cm⁻¹": 1355, "quartiles_cm⁻¹": [140, 1880, 1880]}, {"axis": "-0.73 -0.58 -0.37", "force_constant_eV/Å²": 6.93, "own_wavenumber_cm⁻¹": 367, "quartiles_cm⁻¹": [360, 380, 390]}, {"axis": "-0.63 0.78 0.01", "force_constant_eV/Å²": 3.28, "own_wavenumber_cm⁻¹": 252, "quartiles_cm⁻¹": [180, 270, 290]}]}], "bonds_by_method_Å": {"N#1–N#2": {"r²SCAN": 1.175, "HSE06": 1.166, "PBEsol": 1.181, "RPBE": 1.186}}, "host_crystal": {"primitive_cell_Å": ["6.6346 0.0248 0.0275", "-1.6479 2.8543 0.0000", "1.6985 0.9806 8.6074"], "supercell_matrices": {"84 sites": [[1, 2, -1], [0, -2, -1], [-1, 2, 0]]}}, "run_times": ["r²SCAN relaxation, force constants and local modes, in VASP, in the small cell (84 atoms): 4,582 s on 32 vCPUs (AMD EPYC).", "HSE06 relaxation and displacements, in VASP, in the small cell (84 atoms): 7,176 s on 32 vCPUs (AMD EPYC).", "PBEsol relaxation and displacements, in VASP, in the small cell (84 atoms): 1,888 s on 16 vCPUs (AMD EPYC).", "RPBE relaxation and displacements, in VASP, in the small cell (84 atoms): 1,345 s on 16 vCPUs (AMD EPYC).", "r²SCAN single point at another spin, in VASP, in the small cell (84 atoms): 653 s on 16 vCPUs (Intel Xeon)."]}